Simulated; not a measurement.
{"material": "Pnma PdGe(011) on I4/mmm K₂MgH₄(001)", "family": "metals on semiconductors and insulators", "design": {"substrate": "K2MgH4", "film": "PdGe", "fit": 1}, "method": "One abrupt interface between two stoichiometric slabs in vacuum, at 0 K, with the film strained to the substrate. Each crystal was relaxed beforehand in r²SCAN+rVV10 in VASP. The learned potential PET-MAD ranked its faces and endings, and with D3 chose the arrangement, and but for a ferromagnet set the film's thinning and inner displacements and each slab's far face, which DFT holds as they are. r²SCAN+rVV10 in our DFT code (PAW, 480 eV, dipole correction) relaxed up to 6 Å on each side of the interface, and the same atoms of each slab alone, for up to three pairs of endings. The values are those of the pair with the highest work of separation less what its two cuts cost in the potential. Band edges are those of the unstrained bulk crystals in HSE06, plus any spin–orbit shift from r²SCAN in VASP, lined up by the atoms' potentials in each slab's middle, and followed to the interface along any field there.", "check_against_measurements": {"summary": "The barriers were compared with published measurements on 249 pairs, whatever face was measured and with a pair's two barriers related by its measured gap, and were 0.45 eV off for electrons and 0.53 for holes (root mean square), with the largest misses on wide gaps. Their differences between two substrates under one metal beat predicting none, though for electrons only narrowly without the gaps of over 5 eV, but those between two metals on one substrate didn't: they were 0.44 eV off against 0.38, though 70% of those measured at 0.2 eV or more had the right sign. The works were compared with those of 62 pairs, mostly from liquid drops on ceramics or glass and then raised by 28% (the median by which the solid metals' calculated surface energies exceed their liquids' measured surface tensions), and were 0.76 J/m² too high on average, most of all on nitrides, SiC and diamond, and their differences were worse than predicting none (1.04 against 0.54 J/m²). The dipole is unchecked. Where two metals' barriers were calculated to differ by 0.65 eV or more, the measured difference was typically a third of that, so a ranking of metals is the calculation's, and may not hold in real contacts. The 25 electron barriers that were calculated at 0.6 eV or less, with 1.5 eV or more for holes, were 0.5 eV too low on average. About a fifth of the library was added after this comparison: most of its magnets, ordered alloys and semimetals, every crystal of over 24 atoms, and those with Pr, Nd or a noble gas. Eleven electron barriers with those metals, seven of them Cr's, were then 0.77 eV off, or 0.43 without Cr on BN, which was 2.2 eV too low. Three more were stopped unfinished.", "properties": {"electron barrier": {"bar": "missed, with an error in a change of substrate of 0.63 eV, against a bar of 0.40 and 1.31 for predicting no change", "least_change_taken_as_resolved": "0.65 eV"}, "hole barrier": {"bar": "missed, with an error in a change of substrate of 0.80 eV, against a bar of 0.40 and 1.71 for predicting no change", "least_change_taken_as_resolved": "0.8 eV"}}, "failed": {"a barrier's change between two metals on one substrate": "an error of 0.44 eV, against a bar of 0.40 and 0.38 for predicting no change", "work of separation": "an error in a change of 1.04 J/m², against a bar of 0.45 and 0.54 for predicting no change"}}, "warnings": ["Nothing tests whether the two crystals would react, or whether this interface could be grown. Other faces, endings or oxygen contents can give very different values."], "caution": "Some of these results are doubtful; see the notes after them.", "substrate": {"formula": "K2MgH4", "space_group": "I4/mmm", "lattice_lengths_A": [3.986, 3.986, 13.451], "face": "(001)", "cells_in_the_ending": 1, "outer_planes_before_relaxing": "KH, MgH₂ at 2.0 Å", "hse06_gap_eV": 4.6, "spin_orbit_coupling_included": false, "bare_ionisation_energy_eV": 4.19, "bare_electron_affinity_eV": -0.42}, "film": {"formula": "PdGe", "space_group": "Pnma", "lattice_lengths_A": [5.766, 3.518, 6.301], "face": "(011)", "cells_in_the_ending": 1, "outer_planes_before_relaxing": "Ge₂, Pd₂ at 0.8 Å, Pd₂ at 1.2 Å, Ge₂ at 2.0 Å", "bare_work_function_eV": 4.71}, "fit": "3 cells of PdGe(011) on 8 of K₂MgH₄(001), with [100] along [1-10], in 127.1 Å² and 264 atoms; the film is strained by +4.2% and −2.2% in the plane and −0.6% along its normal", "values": {"electron_barrier_eV": 2.7, "hole_barrier_eV": 1.9, "work_of_separation_J_per_m2": 0.55, "shortest_distance_across_A": 1.62, "interface_dipole_eV": 2.42}, "standard_errors": {}, "definitions": {"electron_barrier_eV": "The substrate's conduction edge less the Fermi level.", "hole_barrier_eV": "The Fermi level less the substrate's valence edge.", "work_of_separation_J_per_m2": "The energy to part the interface into two relaxed slabs, with the film still strained.", "shortest_distance_across_A": "The shortest distance between an atom of the substrate and one of the film.", "interface_dipole_eV": "How far joining raises the film's levels against the substrate's, from where a common vacuum level puts them."}, "search": ["the learned potential PET-MAD, with D3's dispersion, relaxed 32 placings, and has a work of separation of 0.57 J/m² for this one", "K₂MgH₄ ends, before relaxing and in one cell of its face, in KH, MgH₂ at 2.0 Å", "PdGe ends, before relaxing and in one cell of its face, in Ge₂, Pd₂ at 0.8 Å, Pd₂ at 1.2 Å, Ge₂ at 2.0 Å"], "other_endings": [], "bonding": "shortest distance across 1.62 Å (Ge–H, the film's atom first); contacts within 1.17 times their covalent radii and 0.7 Å of both atoms' shortest: Ge–H 1.6 per nm² at 1.62 Å, Ge–K 3.1 per nm² at 3.15 Å, Pd–K 6.3 per nm² at 3.72–3.98 Å", "structure": {"cell_A": [[3.986, 3.986, 0.0], [-15.945, 15.945, 0.0], [0.0, 0.0, 44.8]], "symbols": "H K Mg H H K H H K Mg H H K H H K Mg H H K H H K Mg H H K H H K Mg H H K H H K Mg H H K H H K Mg H H K H H K Mg H H K H H K Mg H H K H H K Mg H H K H H K Mg H H K H H K Mg H H K H H K Mg H H K H H K Mg H H K H H K Mg H H K H H K Mg H H K H H K Mg H H K H H K Mg H H K H H K Mg H H K H H K Mg H H K H H K Mg H H K H H K Mg H H K H H K Mg H H K H H K Mg H H K H Ge Ge Pd Pd Pd Pd Ge Ge Ge Ge Pd Pd Pd Pd Ge Ge Ge Ge Pd Pd Pd Pd Ge Ge Ge Ge Pd Pd Pd Pd Ge Ge Ge Ge Pd Pd Pd Pd Ge Ge Ge Ge Pd Pd Pd Pd Ge Ge Ge Ge Pd Pd Pd Pd Ge Ge Ge Ge Pd Pd Pd Pd Ge Ge Ge Ge Pd Pd Pd Pd Ge Ge Ge Ge Pd Pd Pd Pd Ge Ge Ge Ge Pd Pd Pd Pd Ge Ge Ge Ge Pd Pd Pd Pd Ge Ge", "substrate_atoms": 168, "positions_from_the_learned_potential_A": [[-7.98, 15.94, 6.91], [-9.97, 13.95, 6.95], [-7.97, 15.94, 8.89], [-9.97, 11.96, 8.9], [-11.96, 13.95, 8.91], [-9.97, 13.95, 10.82], [-7.98, 15.94, 10.89], [-9.97, 13.95, 13.59], [-11.96, 11.96, 13.64], [-9.97, 13.95, 15.59], [-11.96, 13.95, 15.59], [-9.97, 11.96, 15.59], [-11.96, 11.96, 17.54], [-9.97, 13.95, 17.59], [-11.95, 11.97, 20.28], [-9.96, 13.96, 20.4], [-11.95, 11.98, 22.3], [-9.96, 11.91, 22.22], [-11.94, 14.0, 22.24], [-9.94, 13.97, 24.6], [-11.94, 11.98, 24.19], [-11.97, 15.94, 6.91], [-9.97, 17.93, 6.95], [-11.96, 15.94, 8.89], [-9.97, 15.95, 8.9], [-11.96, 17.94, 8.91], [-9.97, 17.93, 10.82], [-11.96, 15.94, 10.89], [-13.95, 13.95, 13.59], [-11.96, 15.94, 13.64], [-13.95, 13.95, 15.59], [-11.96, 17.94, 15.59], [-9.97, 15.94, 15.59], [-11.96, 15.94, 17.54], [-13.95, 13.95, 17.59], [-11.98, 16.04, 20.32], [-13.87, 13.95, 20.34], [-11.9, 15.99, 22.32], [-9.94, 16.02, 22.22], [-11.91, 18.09, 22.33], [-13.85, 14.03, 24.19], [-11.94, 16.06, 24.2], [-3.99, 11.95, 6.91], [-5.98, 9.96, 6.95], [-3.99, 11.96, 8.89], [-5.98, 7.98, 8.9], [-7.97, 9.97, 8.91], [-5.99, 9.96, 10.82], [-3.99, 11.96, 10.89], [-5.98, 9.97, 13.59], [-7.97, 7.97, 13.64], [-5.98, 9.97, 15.59], [-7.97, 9.97, 15.59], [-5.98, 7.97, 15.59], [-7.97, 7.97, 17.54], [-5.98, 9.97, 17.59], [-4.02, 11.92, 20.18], [-6.02, 9.92, 20.36], [-4.03, 11.91, 22.05], [-6.11, 7.94, 22.34], [-8.0, 9.84, 22.35], [-6.12, 9.84, 24.64], [-4.29, 11.61, 25.36], [-7.98, 11.95, 6.91], [-5.98, 13.95, 6.95], [-7.97, 11.96, 8.89], [-5.98, 11.96, 8.9], [-7.97, 13.95, 8.91], [-5.99, 13.95, 10.82], [-7.98, 11.96, 10.89], [-9.97, 9.97, 13.59], [-7.97, 11.96, 13.64], [-9.97, 9.97, 15.59], [-7.97, 13.95, 15.59], [-5.98, 11.96, 15.59], [-7.97, 11.96, 17.54], [-9.97, 9.97, 17.59], [-7.94, 11.88, 20.32], [-6.04, 13.97, 20.34], [-8.0, 11.94, 22.32], [-5.94, 11.91, 22.32], [-7.96, 13.93, 22.24], [-6.05, 13.92, 24.18], [-7.97, 11.89, 24.21], [-0.01, 7.97, 6.91], [-2.0, 5.97, 6.95], [-0.0, 7.97, 8.89], [-2.0, 3.99, 8.9], [-3.98, 5.98, 8.91], [-2.0, 5.98, 10.82], [-0.0, 7.97, 10.89], [-1.99, 5.98, 13.59], [-3.99, 3.99, 13.64], [-1.99, 5.98, 15.59], [-3.99, 5.98, 15.59], [-1.99, 3.99, 15.59], [-3.99, 3.99, 17.54], [-1.99, 5.98, 17.59], [-0.0, 7.97, 20.28], [-2.0, 5.98, 20.41], [-3.99, 3.99, 22.3], [-1.96, 3.99, 22.24], [-4.05, 5.97, 22.22], [-1.98, 5.97, 24.6], [-3.98, 3.99, 24.19], [-3.99, 7.97, 6.91], [-2.0, 9.96, 6.95], [-3.99, 7.97, 8.89], [-2.0, 7.98, 8.9], [-3.98, 9.97, 8.91], [-2.0, 9.96, 10.82], [-3.99, 7.97, 10.89], [-5.98, 5.98, 13.59], [-3.99, 7.97, 13.64], [-5.98, 5.98, 15.59], [-3.99, 9.97, 15.59], [-1.99, 7.97, 15.59], [-3.99, 7.97, 17.54], [-5.98, 5.98, 17.59], [-4.07, 7.99, 20.32], [-1.99, 9.9, 20.35], [-4.02, 7.92, 22.33], [-2.03, 7.96, 22.24], [-4.05, 10.0, 22.32], [-2.06, 9.87, 24.21], [-4.09, 7.96, 24.21], [3.98, 3.98, 6.91], [-13.95, 17.93, 6.95], [3.98, 3.99, 8.89], [-13.95, 15.95, 8.9], [0.0, 1.99, 8.91], [1.99, 1.99, 10.82], [3.98, 3.98, 10.89], [1.99, 1.99, 13.59], [0.0, 0.0, 13.64], [1.99, 1.99, 15.59], [0.0, 1.99, 15.59], [-13.95, 15.94, 15.59], [0.0, 0.0, 17.54], [1.99, 1.99, 17.59], [0.04, 0.05, 20.18], [2.04, 2.05, 20.36], [-15.88, 16.01, 22.04], [-13.97, 16.03, 22.32], [0.07, 1.98, 22.32], [2.15, 2.17, 24.65], [-15.57, 16.28, 25.36], [-0.01, 3.98, 6.91], [1.99, 5.97, 6.95], [-0.0, 3.99, 8.89], [1.99, 3.99, 8.9], [0.0, 5.98, 8.91], [1.99, 5.98, 10.82], [-0.0, 3.98, 10.89], [-1.99, 1.99, 13.59], [0.0, 3.99, 13.64], [-1.99, 1.99, 15.59], [0.0, 5.98, 15.59], [1.99, 3.99, 15.59], [0.0, 3.99, 17.54], [-1.99, 1.99, 17.59], [0.09, 3.96, 20.32], [-2.0, 2.07, 20.34], [0.04, 4.03, 22.32], [2.13, 4.04, 22.34], [0.06, 5.99, 22.22], [-1.94, 2.07, 24.17], [0.09, 4.0, 24.21], [1.3, 3.32, 37.88], [-12.58, 16.01, 37.89], [-12.37, 18.36, 37.05], [-11.68, 13.74, 37.05], [-10.26, 16.2, 36.83], [-14.82, 16.94, 36.83], [2.72, 4.77, 36.16], [-14.03, 14.6, 36.16], [-13.5, 17.98, 34.91], [-11.3, 14.87, 34.91], [-11.15, 17.23, 34.16], [0.08, 1.89, 34.15], [-8.97, 14.98, 33.82], [-13.61, 15.66, 33.82], [-11.99, 19.48, 33.04], [-12.8, 13.36, 33.04], [-12.21, 16.73, 31.9], [0.61, 2.9, 31.9], [-9.9, 15.92, 31.13], [-14.54, 16.55, 31.01], [2.92, 3.04, 30.79], [-12.31, 14.39, 30.78], [-10.69, 18.2, 30.01], [-0.93, 1.4, 30.01], [-11.01, 15.56, 28.8], [-14.19, 17.65, 28.69], [1.97, 4.1, 28.04], [-13.39, 15.3, 28.08], [-11.84, 17.82, 27.85], [-11.2, 13.22, 28.0], [-9.52, 16.9, 27.11], [-15.67, 16.16, 26.98], [-9.32, 13.95, 37.88], [-7.26, 10.7, 37.89], [-7.06, 13.05, 37.05], [-6.36, 8.43, 37.05], [-4.94, 10.88, 36.83], [-9.51, 11.63, 36.83], [-7.91, 15.4, 36.16], [-8.71, 9.29, 36.16], [-8.18, 12.67, 34.91], [-5.98, 9.55, 34.91], [-5.84, 11.92, 34.16], [-10.55, 12.52, 34.15], [-3.66, 9.67, 33.82], [-8.3, 10.34, 33.82], [-6.67, 14.17, 33.04], [-7.48, 8.05, 33.04], [-6.84, 11.4, 31.91], [-10.03, 13.55, 31.91], [-4.55, 10.61, 31.01], [-9.21, 11.24, 31.13], [-7.67, 13.63, 30.8], [-6.98, 9.08, 30.79], [-5.34, 12.93, 30.01], [-11.53, 12.03, 30.12], [-5.65, 10.25, 28.69], [-8.82, 12.31, 28.8], [-8.65, 14.73, 28.23], [-8.04, 10.03, 28.03], [-6.51, 12.59, 27.87], [-5.82, 7.9, 27.85], [-4.16, 11.73, 26.98], [-10.35, 11.0, 27.12], [-4.01, 8.63, 37.88], [-1.95, 5.38, 37.89], [-1.74, 7.73, 37.05], [-1.05, 3.11, 37.05], [0.37, 5.57, 36.83], [-4.19, 6.31, 36.83], [-2.6, 10.08, 36.16], [-3.4, 3.97, 36.16], [-2.87, 7.35, 34.91], [-0.67, 4.24, 34.91], [-0.52, 6.6, 34.16], [-5.23, 7.21, 34.15], [1.66, 4.35, 33.82], [-2.98, 5.03, 33.82], [-1.36, 8.85, 33.04], [-2.17, 2.73, 33.04], [-1.55, 6.09, 31.91], [-4.72, 8.27, 31.9], [0.76, 5.27, 31.13], [-3.91, 5.95, 31.12], [-2.38, 8.37, 30.77], [-1.63, 3.74, 30.8], [-0.03, 7.59, 30.11], [-6.2, 6.75, 30.02], [-0.31, 4.88, 28.81], [-3.55, 7.07, 28.8], [-3.3, 9.46, 28.09], [-2.72, 4.7, 28.23], [-1.22, 7.26, 28.0], [-0.58, 2.56, 27.87], [1.01, 6.41, 27.11], [-4.9, 5.58, 27.11]], "relaxed_positions_A": [[-7.98, 15.94, 6.91], [-9.97, 13.95, 6.95], [-7.97, 15.94, 8.89], [-9.97, 11.96, 8.9], [-11.96, 13.95, 8.91], [-9.97, 13.95, 10.82], [-7.98, 15.94, 10.89], [-9.97, 13.95, 13.59], [-11.96, 11.96, 13.64], [-9.97, 13.95, 15.59], [-11.96, 13.95, 15.59], [-9.97, 11.96, 15.59], [-11.96, 11.96, 17.54], [-9.97, 13.95, 17.59], [-11.95, 11.97, 20.27], [-9.96, 13.96, 20.4], [-11.96, 11.97, 22.3], [-9.97, 11.91, 22.23], [-11.95, 14.0, 22.23], [-9.96, 13.98, 24.64], [-11.97, 11.97, 24.2], [-11.97, 15.94, 6.91], [-9.97, 17.93, 6.95], [-11.96, 15.94, 8.89], [-9.97, 15.95, 8.9], [-11.96, 17.94, 8.91], [-9.97, 17.93, 10.82], [-11.96, 15.94, 10.89], [-13.95, 13.95, 13.59], [-11.96, 15.94, 13.64], [-13.95, 13.95, 15.59], [-11.96, 17.94, 15.59], [-9.97, 15.94, 15.59], [-11.96, 15.94, 17.54], [-13.95, 13.95, 17.59], [-11.97, 16.05, 20.31], [-13.87, 13.96, 20.33], [-11.91, 15.99, 22.32], [-9.95, 16.03, 22.22], [-11.91, 18.09, 22.36], [-13.85, 14.02, 24.19], [-11.96, 16.04, 24.2], [-3.99, 11.95, 6.91], [-5.98, 9.96, 6.95], [-3.99, 11.96, 8.89], [-5.98, 7.98, 8.9], [-7.97, 9.97, 8.91], [-5.99, 9.96, 10.82], [-3.99, 11.96, 10.89], [-5.98, 9.97, 13.59], [-7.97, 7.97, 13.64], [-5.98, 9.97, 15.59], [-7.97, 9.97, 15.59], [-5.98, 7.97, 15.59], [-7.97, 7.97, 17.54], [-5.98, 9.97, 17.59], [-4.03, 11.93, 20.16], [-6.03, 9.93, 20.35], [-4.05, 11.91, 22.03], [-6.12, 7.94, 22.36], [-8.01, 9.84, 22.36], [-6.14, 9.81, 24.6], [-4.38, 11.58, 25.48], [-7.98, 11.95, 6.91], [-5.98, 13.95, 6.95], [-7.97, 11.96, 8.89], [-5.98, 11.96, 8.9], [-7.97, 13.95, 8.91], [-5.99, 13.95, 10.82], [-7.98, 11.96, 10.89], [-9.97, 9.97, 13.59], [-7.97, 11.96, 13.64], [-9.97, 9.97, 15.59], [-7.97, 13.95, 15.59], [-5.98, 11.96, 15.59], [-7.97, 11.96, 17.54], [-9.97, 9.97, 17.59], [-7.95, 11.88, 20.32], [-6.05, 13.97, 20.34], [-8.02, 11.94, 22.33], [-5.95, 11.9, 22.34], [-7.97, 13.93, 22.24], [-6.08, 13.93, 24.19], [-7.97, 11.89, 24.22], [-0.01, 7.97, 6.91], [-2.0, 5.97, 6.95], [-0.0, 7.97, 8.89], [-2.0, 3.99, 8.9], [-3.98, 5.98, 8.91], [-2.0, 5.98, 10.82], [-0.0, 7.97, 10.89], [-1.99, 5.98, 13.59], [-3.99, 3.99, 13.64], [-1.99, 5.98, 15.59], [-3.99, 5.98, 15.59], [-1.99, 3.99, 15.59], [-3.99, 3.99, 17.54], [-1.99, 5.98, 17.59], [-0.0, 7.98, 20.27], [-1.99, 5.99, 20.4], [-3.99, 4.0, 22.3], [-1.96, 4.0, 22.24], [-4.06, 5.98, 22.22], [-2.0, 5.98, 24.64], [-3.99, 4.01, 24.2], [-3.99, 7.97, 6.91], [-2.0, 9.96, 6.95], [-3.99, 7.97, 8.89], [-2.0, 7.98, 8.9], [-3.98, 9.97, 8.91], [-2.0, 9.96, 10.82], [-3.99, 7.97, 10.89], [-5.98, 5.98, 13.59], [-3.99, 7.97, 13.64], [-5.98, 5.98, 15.59], [-3.99, 9.97, 15.59], [-1.99, 7.97, 15.59], [-3.99, 7.97, 17.54], [-5.98, 5.98, 17.59], [-4.08, 8.0, 20.32], [-1.99, 9.9, 20.33], [-4.02, 7.93, 22.32], [-2.03, 7.97, 22.24], [-4.06, 10.0, 22.33], [-2.04, 9.87, 24.2], [-4.07, 7.98, 24.21], [3.98, 3.98, 6.91], [-13.95, 17.93, 6.95], [3.98, 3.99, 8.89], [-13.95, 15.95, 8.9], [0.0, 1.99, 8.91], [1.99, 1.99, 10.82], [3.98, 3.98, 10.89], [1.99, 1.99, 13.59], [0.0, 0.0, 13.64], [1.99, 1.99, 15.59], [0.0, 1.99, 15.59], [-13.95, 15.94, 15.59], [0.0, 0.0, 17.54], [1.99, 1.99, 17.59], [0.04, 0.06, 20.16], [2.04, 2.05, 20.35], [-15.88, 16.02, 22.03], [-13.97, 16.03, 22.32], [0.07, 1.98, 22.33], [2.17, 2.18, 24.6], [-15.53, 16.37, 25.48], [-0.01, 3.98, 6.91], [1.99, 5.97, 6.95], [-0.0, 3.99, 8.89], [1.99, 3.99, 8.9], [0.0, 5.98, 8.91], [1.99, 5.98, 10.82], [-0.0, 3.98, 10.89], [-1.99, 1.99, 13.59], [0.0, 3.99, 13.64], [-1.99, 1.99, 15.59], [0.0, 5.98, 15.59], [1.99, 3.99, 15.59], [0.0, 3.99, 17.54], [-1.99, 1.99, 17.59], [0.09, 3.97, 20.32], [-2.0, 2.07, 20.33], [0.03, 4.04, 22.32], [2.14, 4.04, 22.36], [0.06, 6.0, 22.23], [-1.96, 2.1, 24.19], [0.09, 4.0, 24.22], [1.37, 3.26, 37.94], [-12.51, 15.95, 37.94], [-12.31, 18.3, 37.11], [-11.61, 13.68, 37.11], [-10.19, 16.14, 36.89], [-14.76, 16.88, 36.89], [2.78, 4.71, 36.22], [-13.96, 14.54, 36.22], [-13.43, 17.92, 34.97], [-11.23, 14.81, 34.97], [-11.09, 17.17, 34.21], [0.15, 1.83, 34.21], [-8.91, 14.92, 33.88], [-13.55, 15.59, 33.88], [-11.92, 19.42, 33.1], [-12.73, 13.3, 33.1], [-12.2, 16.69, 31.95], [0.64, 2.88, 31.96], [-9.87, 15.91, 31.19], [-14.54, 16.53, 31.05], [2.94, 3.01, 30.84], [-12.28, 14.37, 30.83], [-10.66, 18.17, 30.06], [-0.93, 1.38, 30.08], [-11.01, 15.57, 28.83], [-14.19, 17.67, 28.71], [1.97, 4.1, 28.08], [-13.38, 15.31, 28.13], [-11.85, 17.85, 27.89], [-11.23, 13.24, 28.05], [-9.54, 16.92, 27.13], [-15.66, 16.2, 27.09], [-9.26, 13.89, 37.94], [-7.2, 10.63, 37.94], [-6.99, 12.98, 37.11], [-6.3, 8.37, 37.11], [-4.88, 10.82, 36.89], [-9.45, 11.56, 36.89], [-7.85, 15.34, 36.22], [-8.65, 9.22, 36.22], [-8.12, 12.61, 34.97], [-5.92, 9.49, 34.97], [-5.77, 11.86, 34.21], [-10.48, 12.46, 34.21], [-3.59, 9.6, 33.88], [-8.23, 10.28, 33.88], [-6.61, 14.1, 33.1], [-7.42, 7.98, 33.1], [-6.82, 11.36, 31.96], [-10.0, 13.54, 31.98], [-4.52, 10.6, 31.05], [-9.2, 11.23, 31.19], [-7.66, 13.62, 30.84], [-6.95, 9.06, 30.84], [-5.32, 12.93, 30.07], [-11.51, 12.01, 30.16], [-5.67, 10.24, 28.71], [-8.84, 12.33, 28.83], [-8.65, 14.72, 28.25], [-8.04, 10.04, 28.08], [-6.52, 12.62, 27.93], [-5.85, 7.91, 27.89], [-4.2, 11.72, 27.08], [-10.36, 11.02, 27.13], [-3.95, 8.57, 37.94], [-1.88, 5.32, 37.94], [-1.68, 7.67, 37.11], [-0.98, 3.05, 37.11], [0.44, 5.51, 36.89], [-4.13, 6.25, 36.89], [-2.53, 10.02, 36.22], [-3.33, 3.91, 36.22], [-2.8, 7.29, 34.97], [-0.6, 4.18, 34.97], [-0.46, 6.54, 34.21], [-5.17, 7.14, 34.21], [1.72, 4.29, 33.88], [-2.92, 4.96, 33.88], [-1.29, 8.79, 33.1], [-2.1, 2.67, 33.1], [-1.54, 6.06, 31.98], [-4.69, 8.25, 31.95], [0.77, 5.26, 31.19], [-3.91, 5.93, 31.19], [-2.36, 8.34, 30.83], [-1.62, 3.72, 30.85], [-0.0, 7.57, 30.16], [-6.17, 6.71, 30.06], [-0.33, 4.9, 28.83], [-3.57, 7.07, 28.83], [-3.31, 9.44, 28.13], [-2.72, 4.71, 28.25], [-1.24, 7.29, 28.05], [-0.62, 2.58, 27.93], [0.98, 6.41, 27.13], [-4.92, 5.6, 27.13]], "largest_force_eV_per_A": 0.02}, "notes_on_the_results": {"known_limit": "The crystals have begun to react or mix, which the values include, where atoms have lost at least half of their shortest bonds to their own crystal and are bonded to the other: 2 H of K₂MgH₄ (from Mg to Ge). Against measurements of liquid metals on crystals with a gap, this method's works of separation did worse than predicting no change. They are those of ideal, clean faces, and can be many times the measured ones, above all on diamond, SiC and nitrides. Our DFT code often warns that a k-mesh, which is shifted off Γ, lacks the crystal's symmetry. For 107 bulk crystals with that warning, the HSE06 gaps were within 0.1 eV of VASP's. Its effect on the slabs is untested.", "warnings": ["The interface has rearranged, moving an atom of H in K₂MgH₄ by 1.3 Å. The work includes that, and another search could end elsewhere."]}, "run_times": ["structure search with the learned potential PET-MAD and D3 (264 atoms): 372 s on 16 vCPUs (AMD EPYC).", "r²SCAN+rVV10 potentials and edges of a bulk crystal in our DFT code (7 atoms): 5 s on 16 vCPUs (AMD EPYC).", "HSE06 band edges of a bulk crystal in our DFT code (7 atoms): 7 s on 16 vCPUs (AMD EPYC).", "r²SCAN+rVV10 relaxation of a slab in our DFT code, 3 runs (96 to 264 atoms): 140 to 2,630 s each on 16 vCPUs (AMD EPYC, Intel Xeon).", "r²SCAN+rVV10 single point of a slab in our DFT code (264 atoms): 491 s on 60 vCPUs (AMD EPYC).", "r²SCAN+rVV10 single point of a slab in our DFT code, 2 runs (96 to 168 atoms): 114 to 129 s each on 16 vCPUs (AMD EPYC)."]}